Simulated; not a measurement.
{"formula": "MgHgSe2", "space_group": "P-4m2", "property": "phonon spectrum", "method": {"name": "harmonic phonons by finite displacements in r²SCAN+rVV10", "program": "The DFT code for the forces and phonopy 4.13 for the interpolation, with our own scripts for the force constants and sums", "known_error": "In our tests of r²SCAN on insulators without moments, the highest optical frequency at Γ, without any longitudinal shift, was typically 1.3% from the measured one (91 crystals) and the entropy at 298 K 1.2% (62), with nine in ten within about 6 and 4%, but one soft polar mode was 30% too low."}, "notes": ["The force constants are from frozen waves at 10 distinct wavevectors, on a superlattice that is at least 16 Å across.", "The LO–TO splitting is from Born charges and ε∞ found by perturbation theory with r²SCAN.", "The optical frequencies at Γ are without the shift of the longitudinal modes.", "The sums over the modes are given whether or not the crystal survives to each temperature, and leave out anharmonicity and thermal expansion.", "An instability between the calculated wavevectors could be missed, as could a weak one to a uniform strain.", "The Debye temperature is that of a Debye spectrum with the same mean frequency, and can lie far from the usual one, which rests on the sound waves.", "The dispersion's lines are in the reciprocal axes of the conventional cell, and run from Γ up to the wave that doubles the primitive cell. A point with * is interpolated, which is least sure for the lowest branches, and can make a real mode imaginary. At ζ = 0 the longitudinal modes have their shift for that direction.", "The values leave out spin–orbit coupling.", "The remaining notes are on the crystal's structure and ground state.", "Without spin–orbit coupling, a narrow gap in r²SCAN+rVV10 of a compound of Sb, Te, Hg or Tl can be too wide as well as too narrow."], "structure": {"cell": {"a": 4.298, "c": 5.941}, "sites": [["Mg", "1a", 0, 0, 0], ["Hg", "1c", 0.5, 0.5, 0.5], ["Se", "2g", 0, 0.5, 0.2355]], "relaxed_in": "r²SCAN+rVV10", "starting_structure": "a guess, made by putting other elements into a structure that a learned potential had relaxed, and scaling its cell"}, "values": {"has_imaginary_modes": false, "highest_frequency_cm-1": 311, "optical_frequencies_at_gamma_cm-1": [34, 34, 122, 151, 151, 170, 277, 286, 286], "highest_longitudinal_frequency_at_gamma_cm-1": 311, "frequencies_at_zone_boundary_cm-1": {"M": [11, 35, 35, 77, 150, 150, 167, 173, 173, 262, 290, 290], "R": [19, 24, 36, 48, 119, 134, 147, 173, 177, 270, 287, 296], "A": [22, 50, 50, 91, 148, 148, 163, 165, 181, 264, 282, 282], "Z": [22, 22, 57, 57, 65, 121, 149, 149, 173, 284, 284, 311], "X": [23, 40, 54, 56, 124, 136, 148, 164, 178, 276, 286, 287]}, "dispersion_cm-1": {"(ζ, 0, 0)": {"ζ = 0": [0, 0, 0, 34, 41, 122, 151, 170, 171, 277, 286, 309], "ζ = 1/8*": [6, 19, 29, 38, 58, 124, 151, 167, 174, 275, 286, 307], "ζ = 1/4*": [13, 33, 44, 45, 90, 128, 150, 166, 177, 272, 286, 302], "ζ = 3/8*": [20, 39, 52, 53, 114, 133, 149, 165, 178, 273, 286, 293], "ζ = 1/2": [23, 40, 54, 56, 124, 136, 148, 164, 178, 276, 286, 287]}, "(ζ, ζ, 0)": {"ζ = 0": [0, 0, 0, 34, 41, 122, 151, 170, 171, 277, 286, 309], "ζ = 1/8*": [15, 19, 34, 54, 64, 125, 154, 165, 175, 272, 285, 308], "ζ = 1/4": [24, 34, 42, 79, 109, 134, 161, 163, 176, 264, 283, 303], "ζ = 3/8*": [20, 38, 39, 82, 140, 145, 165, 166, 175, 262, 286, 295], "ζ = 1/2": [11, 35, 35, 77, 150, 150, 167, 173, 173, 262, 290, 290]}, "(0, 0, ζ)": {"ζ = 0": [0, 0, 0, 34, 34, 140, 151, 151, 170, 286, 286, 311], "ζ = 1/8*": [10, 10, 23, 37, 37, 137, 151, 151, 171, 286, 286, 311], "ζ = 1/4*": [18, 18, 44, 45, 45, 131, 150, 150, 172, 285, 285, 311], "ζ = 3/8*": [21, 21, 53, 53, 59, 124, 149, 149, 173, 285, 285, 311], "ζ = 1/2": [22, 22, 57, 57, 65, 121, 149, 149, 173, 284, 284, 311]}}, "density_of_states": {"bin_width_cm-1": 20, "percent_of_modes": [2, 15, 10, 4, 4, 3, 9, 10, 17, 0, 0, 0, 0, 8, 15, 2]}, "mean_frequency_cm-1": 147, "mean_frequency_by_element_cm-1": {"Mg": 247, "Hg": 59, "Se": 141}, "debye_temperature_of_the_mean_frequency_K": 281, "widest_gap_cm-1": 81, "branch_groups": [{"branches": 9, "range_cm-1": [0, 181], "kinetic_energy_percent": {"Se": 60, "Hg": 33}}, {"branches": 3, "range_cm-1": [262, 311], "kinetic_energy_percent": {"Mg": 81, "Se": 19}}], "zero_point_energy_meV_per_atom": 27.3, "vibrational_free_energy_meV_per_atom": {"50 K": 25, "100 K": 18, "200 K": -9, "298 K": -47, "600 K": -206, "1000 K": -477}, "vibrational_entropy_J_per_K_mol_atoms": {"50 K": 9.2, "100 K": 18.6, "200 K": 32.4, "298 K": 41.6, "600 K": 58.5, "1000 K": 71.1}, "isochoric_heat_capacity_J_per_K_mol_atoms": {"50 K": 10.3, "100 K": 17.0, "200 K": 22.1, "298 K": 23.6, "600 K": 24.6, "1000 K": 24.8}, "isochoric_specific_heat_at_298_K_J_per_g_K": 0.246, "mean_on_site_force_constant_N_per_m": {"Mg": 96, "Hg": 70, "Se": 112}, "rms_displacement_along_one_axis_at_298_K_Å": {"Mg": 0.145, "Hg": 0.195, "Se": 0.144}, "rms_displacement_along_one_axis_at_0_K_Å": {"Mg": 0.063, "Hg": 0.049, "Se": 0.047}, "rms_displacement_by_axis_at_298_K_Å": {"Mg": {"c": 0.149, "perpendicular to c": 0.144}, "Hg": {"c": 0.209, "perpendicular to c": 0.188}, "Se": {"c": 0.143, "perpendicular to c": 0.144}}}, "ground_state": {"method": "r²SCAN+rVV10", "program": "dft", "energy_above_hull_meV_per_atom": 37, "magnetic_order": "none"}, "notes_on_the_results": {"notes": ["The zone's boundary is listed only where a wave doubles the cell. The softest mode there has 85% of its kinetic energy on Hg and 15% on Se, and moves the atoms mostly along c. Hg moves furthest."]}, "run_times": {"this_property": ["r²SCAN+rVV10 single point, 7 runs (4 atoms, 256 k-points): 8 to 15 s each on 4 vCPUs (AMD EPYC), summing to 88 s.", "r²SCAN+rVV10 single point, 35 runs: from 6 s (8 atoms, 128 k-points) to 22 s (16 atoms, 64 k-points) on 16 vCPUs, summing to 7.7 min.", "r²SCAN DFPT permittivity and Born charges with their ground state (4 atoms, 192 k-points, 800-point k-mesh for the density and further k-points of its own for the field's response): 47 s on 4 vCPUs (AMD EPYC).", "phonopy, phonon spectrum and thermal properties from given force constants (4 atoms): 2 s on 4 vCPUs (AMD EPYC).", "phonopy, phonon density of states from given force constants (4 atoms): 3 s on 4 vCPUs (AMD EPYC).", "phonopy, phonon dispersion from given force constants (4 atoms): 2 s on 4 vCPUs (AMD EPYC).", "Together these used 2.2 vCPU-hours."]}}